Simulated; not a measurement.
{"formula": "CsVAt3", "space_group": "P6_3/mmc", "property": "relaxed structure and formation energy", "method": {"name": "r²SCAN+rVV10", "program": "our DFT code", "known_error": "On compounds with a large volume per atom in our tests, it missed measured formation enthalpies by 0.06 eV per atom and volumes by 1.7% on average."}, "notes": ["DFT took every step of the relaxation. No distortion of lower symmetry was looked for, except any that an order of spins or orbitals brings, so the crystal may be unstable against one.", "The values with spin–orbit coupling rest on a further run, with no atom moved and the spins started along c. All the others leave it out. In our tests on six compounds, our DFT code and VASP differed by 0.01 eV per atom on average in the coupling's effect on the formation energy.", "The hull is built from a list of measured and predicted phases of these elements, in the same method. Most of those were relaxed by a learned potential and then loosely by DFT, which in a few left the potential's cell as it was.", "The formation energy is relative to bcc Cs, bcc V and solid At₂ (a calculated form, as the solid has never been made).", "Our list of phases has no other structure of this formula, so none was compared.", "Nearly all the compounds of At from which the hull is built are copies of like elements' compounds, so a missing competing phase is likelier than usual.", "Spin–orbit coupling, left out unless a result names it, is strong in At. In our r²SCAN tests it raised four astatides' formation energies by 0.2 eV per At atom, lowered KAtF₄'s by as much, and narrowed the astatides' gaps by up to 0.9 eV.", "Astatine has no stable isotope, so this crystal is radioactive.", "Its gap is called direct or indirect in the zone of the magnetic cell, which is twice as large as the crystal's primitive cell and folds its bands.", "Without a U, the gap in r²SCAN+rVV10 of a compound with moments on an open d shell can be several times too narrow.", "With spin–orbit coupling a gap in r²SCAN+rVV10 is usually too narrow, so it needn't be nearer the real one than the gap without.", "r²SCAN+rVV10 can choose the wrong magnetic order, or give one to a crystal that really has none."], "caution": "Some of these results are doubtful; see the notes after them.", "structure": {"cell": {"a": 8.302, "c": 6.888}, "sites": [["Cs", "2c", "1/3", "2/3", 0.25], ["V", "2a", 0, 0, 0], ["At", "6h", 0.8343, 0.6686, 0.25]], "relaxed_in": "r²SCAN+rVV10", "before_relaxation": {"source": "a guess, made by putting other elements into another crystal's structure, with its cell estimated from like compounds, by learned potentials and a fit to DFT's volumes", "space_group": "P6_3/mmc", "cell": {"a": 8.87, "c": 6.683}, "sites": [["Cs", "2c", "1/3", "2/3", 0.25], ["V", "2a", 0, 0, 0], ["At", "6h", 0.8394, 0.6788, 0.25]]}}, "values": {"formation_energy_eV_per_atom": -1.012, "energy_above_hull_meV_per_atom": 0, "band_gap_eV": 2.01, "gap_is_direct": false, "least_direct_gap_eV": 2.06, "density_g_per_cm3": 6.57, "volume_Å3_per_atom": 41.11, "magnetic_order": "antiferromagnetic", "kind_of_order_is_decided_in_this_method": true, "net_moment_μB_per_formula_unit": 0.0, "formation_energy_with_spin_orbit_eV_per_atom": -0.884, "band_gap_with_spin_orbit_eV": 1.86, "dimensions_of_bonding": 3, "is_polar": false, "nearest_neighbours_Å": {"V–At": 2.94, "Cs–At": 4.15}, "neighbours": {"Cs": "12 At (6 at 4.15 and 6 at 4.20 Å) [CsAt₁₂ anticuboctahedron]", "V": "6 At at 2.94 Å [VAt₆ octahedron]", "At": "2 V at 2.94 Å (72° apart) and 4 Cs (2 at 4.15 and 2 at 4.20 Å)"}, "shortest_distances_of_other_pairs_Å": {"V–V": 3.44}, "lowest_mixture_of_other_formulas": [{"formula": "VAt2", "space_group": "P-3m1", "share_of_atoms": 0.6, "formation_energy_eV_per_atom": -0.581, "structure_is_by_analogy": true}, {"formula": "CsAt", "space_group": "Pm-3m", "share_of_atoms": 0.4, "formation_energy_eV_per_atom": -1.614, "structure_is_by_analogy": true}], "energy_above_that_mixture_meV_per_atom": -18}, "notes_on_the_results": {"notes": ["The relaxed crystal is itself among the listed phases, one built by analogy with a form of CsVI₃.", "Its band edges weren't searched for again with spin–orbit coupling, so its gap with that may be too wide."]}, "run_times": {"relaxation_and_ground_state": ["Our DFT code, r²SCAN+rVV10 single point, 8 runs: from 38 s (10 atoms, 3×3×3 k-mesh, spin-polarised, light settings) to 1.9 min (20 atoms, 18 k-points, spin-polarised, light settings) on 4 vCPUs (Intel Xeon), summing to 8.9 min.", "Our DFT code, r²SCAN+rVV10 single point, 3 runs (20 atoms, spin-polarised, light settings): from 51 s (24 k-points) to 73 s (32 k-points) on 16 vCPUs (Intel Xeon), summing to 3.0 min.", "Our DFT code, r²SCAN+rVV10 relaxation, 5 runs (spin-polarised): from 59 s (10 atoms, 36 k-points, 2 steps) to 7.2 min (20 atoms, 18 k-points, 16 steps) on 16 vCPUs (Intel Xeon), summing to 17 min.", "Our DFT code, r²SCAN+rVV10 single point with band energies, 3 runs (20 atoms, spin-polarised): from 73 s (8 k-points, bands at 10 k-points) to 5.6 min (48 k-points, bands at 73 k-points) on 16 vCPUs (Intel Xeon), summing to 12 min.", "Our DFT code, r²SCAN+rVV10+SOC single point with band energies (20 atoms, 8 k-points, bands at 10 k-points): 10 min on 16 vCPUs (Intel Xeon).", "Together these used 12 vCPU-hours."]}}